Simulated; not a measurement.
{"reaction": "MnCp2 + CH3SH → Mn(CH3S)Cp + CpH", "what": "Protolysis in the gas: the CH3S of CH3SH takes the place of Cp on Mn, and that leaves with its H.", "abbreviations": {"CpH": "cyclopentadiene, C5H6", "Cp": "cyclopentadienyl, C5H5"}, "about": "One reaction of two uncharged molecules in the gas. The first is a precursor for atomic layer or chemical vapour deposition, a fragment of one or the product of its earlier exchanges, and the other a co-reactant, etchant, by-product or radical that it may meet. Such reactions run where doses overlap, and are only analogues of those on a surface. The reaction was listed by rule, so the same pair may react faster in another way, and its molecules may never have been made. Each is taken as a monomer, though some, such as BH3 and many of Al's, dimerise. Formulas show which atoms are joined, and no multiple bonds.", "method": {"program": "PySCF 2.15.1, in Gaussian basis sets with density fitting. Elements beyond Kr have scalar-relativistic core potentials, and lighter ones no relativity.", "search": "The learned potential OrbMol-v2 searched each molecule's shapes, conformers and spins. It sought the path from random guesses with the bonds half made, and by drawing the free molecules together, and followed each saddle down on both sides. Isomers of one complex are taken to interconvert freely.", "structures": "The lowest few forms of each molecule and the lowest path's saddles were relaxed in ωB97X-D3(BJ), in def2-TZVP with def2-SVP on C and H. So were that path's intermediates, and the reactants' complex and the deepest one where the potential binds them by over 34 kJ/mol, in one whole spin. That functional also gave the harmonic vibrations (by finite differences), the dipoles, the Mayer bond orders and the Hirshfeld charges, whose free atoms are spherical, spin-restricted Hartree–Fock ones.", "energies": "Single points on those structures in def2-TZVPD, with no counterpoise correction. ωB97M-V is the main method, and each molecule has the spin that is lowest in it. Open shells are unrestricted, and so is a singlet saddle, pair's complex or molecule with a partly filled d shell, where ωB97X-D3(BJ) finds that lower. Those states were tested for stability only in that functional, from which the others start. The d⁰ molecules of Cr, Ru and Os were tested too, unless a doubt says otherwise, but are taken as open shells only where all four functionals prefer that by 8 kJ/mol or more, since exact exchange favours it. Other singlet molecules are restricted and untested. r²SCAN has no exact exchange, and usually puts barriers too low. Spin–orbit coupling is left out, but for the levels of free O, OH and halogen atoms, which are from separate first-order PBE0 runs in our DFT code.", "thermal_terms": "Ideal gases at 1 bar, of rigid rotors with unscaled harmonic vibrations, each in one conformer. The entropy of modes under about 100 cm⁻¹ is damped by Grimme's formula. All the methods share these terms.", "rates": "Transition-state theory from the free reactants over each saddle, with Eckart's tunnelling. That is in series with their meeting, as hard spheres 5 Å across, and with the products' parting, by detailed balance with such a meeting (or for a single product, with its falling apart at kT/h). They're forward rates, in the limit of high pressure, with any complex in a steady state. An error of 10 kJ/mol changes one eightfold at 300 °C. The shared entropies' error can be tenfold too, and isn't in the spread."}, "known_errors": ["Against measurements on small molecules, ωB97M-V missed three of our five marks. Its reaction enthalpies are off by 7 kJ/mol on average (8%) in 27 cases with no transition metal, which passed, and by 20 (24%) in 14 with one, which missed. Its 16 rates of abstraction are off threefold on average, which passed. Its 12 other rates are off twentyfold, and their changes between like cases by 106%, which missed. The worst are its only two of transition metals: Ti(NMe2)4 with NH3 is ten million times too slow, for no known reason, and Fe(CO)4 with H2, which changes spin, 20,000 times too fast. Its 20 activation energies are off by 7 kJ/mol (42%), which missed. In that order CCSD(T), which lacks that Ti case, is off by 6%, 16%, elevenfold, eightfold and 21%. Four more cases have no calculated rate. Nearly all the rates are of silanes and germanes, and none is of Mo, W, Ru, Rh or Ir, nor of an exchange between centres, a silylation, an addition to an oxo or a transfer of O.", "In 47 random cases with a rate, most of them small, a separate search from other random starts gave one over ten times higher in 1 (2%), by 300,000 times, and over ten times lower in 2.", "DFT refines only the potential's lowest saddle for a stage, unless that fails. "], "molecules": {"MnCp2": {"spin": "sextet", "other_spins_over_it_kJ_mol": {"doublet": {"ωB97M-V": 12.3, "PW6B95-D3(BJ)": 16.5, "PBE0-D3(BJ)": 40.4, "r²SCAN-D4": -11.2}}, "reacting_bonds": ["Mn–C 2.39 Å, order 0.28; summed over that group's 5 donor atoms, 1.41"], "charges_e": ["Mn +0.37"], "dipole_D": 0.06, "symmetry_number": 10}, "CH3SH": {"spin": "singlet", "reacting_bonds": ["H–S 1.34 Å, order 0.98"], "dipole_D": 1.59, "symmetry_number": 1}, "Mn(CH3S)Cp": {"spin": "sextet", "reacting_bonds": ["Mn–S 2.26 Å, order 1.06"], "charges_e": ["Mn +0.38"], "dipole_D": 2.47, "symmetry_number": 1}, "CpH": {"spin": "singlet", "reacting_bonds": ["H–C 1.11 Å, order 0.92"], "dipole_D": 0.49, "symmetry_number": 2}}, "reaction_enthalpy_at_298_K_kJ_mol": {"ωB97M-V": 26.8, "PW6B95-D3(BJ)": 26.8, "PBE0-D3(BJ)": 16.5, "r²SCAN-D4": 15.8, "range": "11.0 kJ/mol, 51% of their mean size", "signs": "agree"}, "of_which_zero_point_kJ_mol": 7.1, "reaction_entropy_at_298_K_J_mol_K": 23.0, "ωB97M-V_reaction_free_energy_at_1_bar_kJ_mol": {"100 °C": 18.3, "200 °C": 16.3, "300 °C": 14.5, "400 °C": 12.7}, "paths": [{"whole_spin": "sextet", "tries": 224, "path": "The lowest found. A lower one may exist.", "stages": [{"saddle_between": "the reactants' complex and the products' complex, by descents on the potential, whose saddle is like this one", "imaginary_mode_cm-1": "1177i", "enthalpy_over_the_free_reactants_at_298_K_kJ_mol": {"ωB97M-V": 26.4, "PW6B95-D3(BJ)": 21.4, "PBE0-D3(BJ)": -1.5, "r²SCAN-D4": -7.0, "range": "33.4 kJ/mol, 237% of their mean size", "signs": "differ"}, "of_which_zero_point_kJ_mol": -4.9, "entropy_at_298_K_J_mol_K": -159.7, "parting": ["Mn–C 2.47 Å, order 0.26; summed over that group's 5 donor atoms, 0.67", "H–S 1.67 Å, order 0.46"], "forming": ["Mn–S 2.41 Å, order 0.66", "H–C 1.40 Å, order 0.43"], "charge_on_the_first_reactants_atoms_e": 0.02, "spin_on_them": 4.89, "structure_Å": "Mn 0.00 0.00 0.00; C 2.02 -0.27 1.29; H 2.13 -1.10 2.00; C 2.38 -0.31 -0.09; H 2.82 -1.15 -0.61; C 2.09 0.97 -0.64; H 2.26 1.27 -1.68; C 1.54 1.78 0.39; H 1.22 2.82 0.28; C 1.50 1.01 1.58; H 1.13 1.35 2.55; C -1.21 0.71 -2.03; H -0.73 1.69 -2.15; C -0.61 -0.57 -2.36; H 0.40 -0.72 -2.76; C -1.57 -1.56 -2.17; H -1.43 -2.62 -2.35; C -2.76 -0.94 -1.64; H -3.75 -1.40 -1.63; C -2.53 0.49 -1.65; H -3.24 1.25 -1.33; C -1.06 -2.83 1.13; H -1.66 -3.50 1.76; H -1.09 -3.18 0.09; H -0.02 -2.85 1.49; S -1.72 -1.14 1.23; H -2.40 -1.08 -0.29"}], "lowest_complexes_found": [{"what": "the products' complex", "enthalpy_over_the_free_reactants_at_298_K_kJ_mol": {"ωB97M-V": -10.8, "PW6B95-D3(BJ)": -9.0, "PBE0-D3(BJ)": -17.2, "r²SCAN-D4": -17.6, "range": "8.6 kJ/mol, 63% of their mean size", "signs": "agree"}, "entropy_at_298_K_J_mol_K": -138.2, "parting": ["Mn–C 2.70 Å, order 0.13; summed over that group's 5 donor atoms, 0.37", "H–S 2.57 Å, order 0.02"], "forming": ["Mn–S 2.30 Å, order 0.97", "H–C 1.10 Å, order 0.91"], "charge_on_the_first_reactants_atoms_e": 0.23, "spin_on_them": 4.87}]}], "rates": {"°C": [100, 200, 300, 400], "log10_rate_constant_cm3_per_molecule_and_s": {"ωB97M-V": [-18.6, -17.7, -17.1, -16.6], "PW6B95-D3(BJ)": [-17.8, -17.0, -16.5, -16.1], "PBE0-D3(BJ)": [-14.6, -14.5, -14.4, -14.3], "r²SCAN-D4": [-13.8, -13.9, -13.9, -13.9], "range": [4.8, 3.8, 3.2, 2.7]}, "ωB97M-V_log10_chance_per_collision": [-9.2, -8.3, -7.7, -7.3], "ωB97M-V_limited_at_300_°C_by": "a saddle", "ωB97M-V_tunnelling_factor_at_the_highest_saddle": [0.74, 0.76, 0.79, 0.8]}, "doubts": ["Some of these results are doubtful; see the notes after them."], "notes_on_the_results": {"doubts": ["MnCp2 is lower as a doublet in r²SCAN-D4 (11 kJ/mol), but every method's values are for the sextet."]}, "run_times": ["search over shapes, conformers and spins, with the learned potential OrbMol-v2, 4 runs (6 to 21 atoms): 18 to 201 s each on 4 vCPUs (AMD EPYC).", "ωB97X-D3(BJ) relaxations and vibrations, and single points in four functionals, in PySCF, 2 runs (16 to 21 atoms): 2,842 to 6,559 s each on 8 vCPUs (AMD EPYC).", "ωB97X-D3(BJ) relaxations and vibrations, and single points in four functionals, in PySCF, 2 runs (6 to 11 atoms): 39 to 154 s each on 4 vCPUs (AMD EPYC).", "search for a reaction's path, with the learned potential OrbMol-v2, 2 runs (27 atoms): 1,654 to 1,724 s each on 16 vCPUs (AMD EPYC, Intel Xeon).", "ωB97X-D3(BJ) saddle search and vibrations, and single points in four functionals, in PySCF (27 atoms): 5,796 s on 16 vCPUs (AMD EPYC).", "ωB97X-D3(BJ) relaxation of a complex, its vibrations, and single points in four functionals, in PySCF (27 atoms): 7,234 s on 16 vCPUs (Intel Xeon)."]}